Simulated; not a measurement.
{"subject": "Diffusion of Ru's own atoms along the Σ7 (0001) twist boundary of Ru (hcp)", "series": ["Solutes and the host's own atoms diffusing along the Σ7 (0001) twist boundary of Ru (hcp), in which the moving element changes", "Diffusion of the host's own atoms along grain boundaries of Ru (hcp), in which the boundary changes", "Diffusion of the host's own atoms along the Σ7 (0001) twist boundary of metals, in which the host changes"], "method": "Plane-wave PAW r²SCAN, at a cutoff of 450 eV, with no spin–orbit coupling, zero-point energy, tunnelling or entropy. The periodic cell has 252 sites and one defect, 12.4 Å from its images. Its size is fixed, as are the atoms at its second boundary, 12.9 Å away. The perfect crystal's cell has 96 sites, and meshes that are about as dense. A learned potential proposed the defect's forms and the hops between them, some of several atoms at once, within about 4.5 Å of the boundary. An optimiser of ours then relaxed on r²SCAN's forces the forms that might be lowest, and the forms and saddles of the lowest routes, aiming at 0.03 eV/Å, on 4 k-points and with a Gaussian smearing of 0.25 eV. Those runs had no spin. Each relaxed hop was traced from end to end, in steps that move no atom by more than about 1 Å, so a short one may have no points but its ends and its top. No frequencies were calculated. Each energy is a single point on 20 k-points, with a search for lower electronic states, extrapolated from a smearing of 0.15 eV. There the program solves a few k-points and interpolates to the rest, and the search's trials take a coarser mesh. The other methods are such single points on r²SCAN's deciding structures, on 20 k-points, scaled to their own volume of Ru: PBEsol (360 eV, lengths × 0.9954) and RPBE (360 eV, lengths × 1.0116). Lengths, charges and moments are r²SCAN's. A route is a chain of hops that carries the defect on without end, at least partly along the named direction, and its migration barrier is its highest point over that defect's lowest form. An activation energy adds the cost of forming that defect, with the host's atoms taken from or given to the perfect crystal.", "known_errors": "In random cases without a gap, a second search, twice as hard and on another potential, changed the easiest direction's value by 0.03 eV on average (2% of the mean value), and by over 0.1 eV in 4 of 32, and the other direction's by 0.02 eV on average (1% of the mean value), and by over 0.1 eV in 3 of 32. In tests, mostly of metals' grain boundaries, a new search in a cell of about twice the area changed the easiest direction's value by 0.15 eV on average (8% of the mean value), and by over 0.1 eV in 7 of 12, and the other direction's by 0.13 eV on average (6% of the mean value), and by over 0.1 eV in 3 of 11. One ordered boundary or interface at 0 K isn't a real one, which is more disordered and has many routes.", "lab_check": "This sort missed its lab check, of activation energies in metals. Differences between guests in one metal were off by 0.41 eV, or 148% of their measured size. Differences between metals' self-diffusion were off by 0.50 eV, or 54% of their measured size. Most guests' measurements are of the triple product, which includes segregation, and were compared with the route's top over the guest in the perfect crystal. The median of three of our higher-energy boundaries stood for a polycrystal. Each was taken in its easiest direction, though a real polycrystal needs the harder ones too.", "clean_boundary": {"method": "r²SCAN", "crystal": "hcp", "sigma": 7, "disorientation_deg": 21.79, "energy_J_m2": 1.159, "excess_volume_A": 0.14, "work_of_separation_J_m2": 4.52, "roomiest_hole_radius_A": 1.98, "roomiest_hole_radius_in_the_bulk_A": 1.89, "repeat_in_coincidence_cells": 1, "found_by": "A search of 5,149 trials on interatomic potentials, ranked by the learned PET-MAD, varied the grains' slide, the boundary's number of atoms and its repeat, at the crystal's composition. r²SCAN relaxed the lowest candidates, and this is the lowest of those that ended soundly, or the simplest that ties with it. Another form lies within 3% of its energy."}, "in_the_perfect_crystal": [{"defect": "the Ru vacancy", "searched": {"PET-MAD": {"starts": 5, "forms": 1, "paths": 2}, "r²SCAN": {"forms": 1, "paths": 1}}, "forms": [{"form": "A", "emptiest_Ru_site_before_it_was_emptied": {"neighbours_A": {"Ru": [2.64, 2.64, 2.64, 2.64, 2.64, 2.64, 2.7, 2.7, 2.7, 2.7, 2.7, 2.7]}, "next_atom_beyond_those_A": 3.78, "Voronoi_volume_A3": 13.5}, "nearest_atom_to_that_site_now_A": 2.61, "over_the_lowest_form_eV": {"r²SCAN": 0.0}}], "formation_energy_eV": {"r²SCAN": 2.89, "PBEsol": 3.11, "RPBE": 2.72}, "main_hops": [{"hop": 1, "between_forms": ["A", "A"], "atoms_that_move_A": [["Ru", 2.68]], "Ru_at_the_top": {"neighbours_A": {"Ru": [2.39, 2.44, 2.44, 2.55, 2.8, 2.81, 2.81, 2.81]}, "next_atom_beyond_those_A": 3.48, "Voronoi_volume_A3": 16.7, "Bader_charge_e": 0.09}, "top_over_its_two_ends_eV": {"r²SCAN": [2.38, 2.38]}, "top_over_the_lowest_form_eV": {"r²SCAN": 2.38}}], "lowest_route_in_any_direction": {"hops_in_a_repeat": 1, "repeat_A": 2.7, "highest_hop": 1, "migration_barrier_eV": {"r²SCAN": 2.38, "PBEsol": 2.45, "RPBE": 2.19}}}, {"defect": "the Ru interstitial", "searched": {"PET-MAD": {"starts": 44, "forms": 4, "paths": 375}, "r²SCAN": {"forms": 3, "paths": 1, "further_tops_looked_at": 5}}, "forms": [{"form": "A", "Ru_atom_farthest_off_a_site": {"neighbours_A": {"Ru": [2.11, 2.21, 2.33, 2.38, 2.56, 2.64, 2.7, 2.8]}, "next_atom_beyond_those_A": 3.2, "Voronoi_volume_A3": 12.1, "from_the_nearest_Ru_site_A": 1.08, "Bader_charge_e": -0.03}, "host_atoms_well_off_their_sites": 2, "over_the_lowest_form_eV": {"r²SCAN": 0.0}}, {"form": "C", "Ru_atom_farthest_off_a_site": {"neighbours_A": {"Ru": [2.13, 2.13, 2.13]}, "next_atom_beyond_those_A": 2.67, "Voronoi_volume_A3": 11.5, "from_the_nearest_Ru_site_A": 1.56, "Bader_charge_e": 0.01}, "host_atoms_well_off_their_sites": 1, "over_the_lowest_form_eV": {"r²SCAN": 0.62}}], "formation_energy_eV": {"r²SCAN": 8.69, "PBEsol": 9.16, "RPBE": 8.13}, "main_hops": [{"hop": 1, "between_forms": ["A", "A"], "atoms_that_move_A": [["Ru", 0.69]], "Ru_at_the_top": {"neighbours_A": {"Ru": [2.11, 2.21, 2.33, 2.38, 2.56, 2.64, 2.7, 2.8]}, "next_atom_beyond_those_A": 3.2, "Voronoi_volume_A3": 12.1, "Bader_charge_e": -0.03}, "top": "Its higher end, as no barrier was found between the two.", "top_over_its_two_ends_eV": {"r²SCAN": [0.0, 0.0]}, "top_over_the_lowest_form_eV": {"r²SCAN": 0.0}}], "lowest_route_in_any_direction": {"hops_in_a_repeat": 6, "repeat_A": 12.79, "highest_hop": 1, "migration_barrier_eV": {"r²SCAN": 0.0, "PBEsol": 0.0, "RPBE": 0.0}}}], "at_the_boundary": [{"defect": "the Ru vacancy", "searched": {"PET-MAD": {"starts": 30, "forms": 6, "paths": 25}, "r²SCAN": {"forms": 6, "paths": 3}}, "forms": [{"form": "A", "emptiest_Ru_site_before_it_was_emptied": {"height_A": 1.19, "neighbours_A": {"Ru": [2.48, 2.58, 2.58, 2.63, 2.63, 2.65, 2.73, 2.75, 2.75, 2.75]}, "next_atom_beyond_those_A": 3.11, "Voronoi_volume_A3": 14.1}, "nearest_atom_to_that_site_now_A": 2.34, "over_the_lowest_form_eV": {"r²SCAN": 0.0}}, {"form": "B", "emptiest_Ru_site_before_it_was_emptied": {"height_A": 1.16, "neighbours_A": {"Ru": [2.6, 2.61, 2.62, 2.63, 2.65, 2.7, 2.7, 2.72, 2.73, 2.74, 2.75]}, "next_atom_beyond_those_A": 3.11, "Voronoi_volume_A3": 14.0}, "nearest_atom_to_that_site_now_A": 2.51, "over_the_lowest_form_eV": {"r²SCAN": 0.29}}, {"form": "C", "emptiest_Ru_site_before_it_was_emptied": {"height_A": 1.09, "neighbours_A": {"Ru": [2.65, 2.65, 2.65, 2.66, 2.66, 2.66, 2.72, 2.72, 2.72, 2.74, 2.74, 2.74]}, "next_atom_beyond_those_A": 3.81, "Voronoi_volume_A3": 13.8}, "nearest_atom_to_that_site_now_A": 2.61, "over_the_lowest_form_eV": {"r²SCAN": 0.47}}, {"form": "D", "emptiest_Ru_site_before_it_was_emptied": {"height_A": 3.3, "neighbours_A": {"Ru": [2.6, 2.6, 2.6, 2.65, 2.65, 2.65, 2.69, 2.69, 2.69, 2.7, 2.7, 2.7]}, "next_atom_beyond_those_A": 3.76, "Voronoi_volume_A3": 13.3}, "nearest_atom_to_that_site_now_A": 2.57, "over_the_lowest_form_eV": {"r²SCAN": 0.58}}, {"form": "E", "emptiest_Ru_site_before_it_was_emptied": {"height_A": 3.26, "neighbours_A": {"Ru": [2.58, 2.62, 2.62, 2.63, 2.65, 2.66, 2.69, 2.7, 2.7, 2.7, 2.7, 2.73]}, "next_atom_beyond_those_A": 3.68, "Voronoi_volume_A3": 13.4}, "nearest_atom_to_that_site_now_A": 2.38, "over_the_lowest_form_eV": {"r²SCAN": 0.83}}, {"form": "F", "emptiest_Ru_site_before_it_was_emptied": {"height_A": 3.25, "neighbours_A": {"Ru": [2.58, 2.61, 2.63, 2.64, 2.64, 2.66, 2.69, 2.69, 2.7, 2.71, 2.71, 2.73]}, "next_atom_beyond_those_A": 3.76, "Voronoi_volume_A3": 13.4}, "nearest_atom_to_that_site_now_A": 2.39, "over_the_lowest_form_eV": {"r²SCAN": 0.86}}], "formation_energy_eV": {"r²SCAN": 1.89, "PBEsol": 2.08, "RPBE": 1.77}, "main_hops": [{"hop": 1, "between_forms": ["A", "A"], "atoms_that_move_A": [["Ru", 2.76]], "Ru_at_the_top": {"height_A": 0.88, "neighbours_A": {"Ru": [2.38, 2.48, 2.51, 2.52, 2.54]}, "next_atom_beyond_those_A": 3.04, "Voronoi_volume_A3": 17.0, "Bader_charge_e": 0.03}, "top_over_its_two_ends_eV": {"r²SCAN": [1.47, 1.47]}, "top_over_the_lowest_form_eV": {"r²SCAN": 1.47}}, {"hop": 2, "between_forms": ["A", "B"], "atoms_that_move_A": [["Ru", 2.56]], "Ru_at_the_top": {"height_A": 0.94, "neighbours_A": {"Ru": [2.47, 2.47, 2.49, 2.57, 2.65, 2.74, 2.98]}, "next_atom_beyond_those_A": 3.11, "Voronoi_volume_A3": 17.0, "Bader_charge_e": 0.03}, "top_over_its_two_ends_eV": {"r²SCAN": [1.54, 1.26]}, "top_over_the_lowest_form_eV": {"r²SCAN": 1.54}}, {"hop": 3, "between_forms": ["A", "B"], "atoms_that_move_A": [["Ru", 2.75]], "Ru_at_the_top": {"height_A": 0.92, "neighbours_A": {"Ru": [2.41, 2.45, 2.56, 2.57, 2.64, 2.76, 2.93]}, "next_atom_beyond_those_A": 3.1, "Voronoi_volume_A3": 17.1, "Bader_charge_e": 0.03}, "top_over_its_two_ends_eV": {"r²SCAN": [1.57, 1.29]}, "top_over_the_lowest_form_eV": {"r²SCAN": 1.57}}], "lowest_route_along_[3-1-20]": {"hops_in_a_repeat": 3, "repeat_A": {"[3-1-20]": 6.2, "[-15-40]": 3.58}, "highest_hop": 3, "migration_barrier_eV": {"r²SCAN": 1.57, "PBEsol": 1.66, "RPBE": 1.48}}, "lowest_route_along_[-15-40]": {"hops_in_a_repeat": 3, "repeat_A": {"[3-1-20]": 6.2, "[-15-40]": 3.58}, "highest_hop": 3, "migration_barrier_eV": {"r²SCAN": 1.57, "PBEsol": 1.66, "RPBE": 1.48}}}, {"defect": "the Ru interstitial", "searched": {"PET-MAD": {"starts": 83, "forms": 6, "paths": 101}, "r²SCAN": {"forms": 5, "paths": 3, "further_tops_looked_at": 4}}, "forms": [{"form": "A", "Ru_atom_farthest_off_a_site": {"height_A": 1.15, "neighbours_A": {"Ru": [2.29, 2.31, 2.33, 2.55, 2.6, 2.65, 2.81, 2.81]}, "next_atom_beyond_those_A": 2.89, "Voronoi_volume_A3": 13.0, "from_the_nearest_Ru_site_A": 1.32, "Bader_charge_e": -0.03}, "host_atoms_well_off_their_sites": 2, "over_the_lowest_form_eV": {"r²SCAN": 0.0}}, {"form": "B", "Ru_atom_farthest_off_a_site": {"height_A": 0.59, "neighbours_A": {"Ru": [2.26, 2.3, 2.31, 2.41, 2.43, 2.68, 2.7]}, "next_atom_beyond_those_A": 2.93, "Voronoi_volume_A3": 12.9, "from_the_nearest_Ru_site_A": 1.38, "Bader_charge_e": 0.01}, "host_atoms_well_off_their_sites": 2, "over_the_lowest_form_eV": {"r²SCAN": 0.11}}, {"form": "C", "Ru_atom_farthest_off_a_site": {"height_A": 0.85, "neighbours_A": {"Ru": [2.25, 2.25, 2.25]}, "next_atom_beyond_those_A": 2.67, "Voronoi_volume_A3": 12.9, "from_the_nearest_Ru_site_A": 1.62, "Bader_charge_e": 0.0}, "host_atoms_well_off_their_sites": 1, "over_the_lowest_form_eV": {"r²SCAN": 0.7}}, {"form": "D", "Ru_atom_farthest_off_a_site": {"height_A": 0.41, "neighbours_A": {"Ru": [2.19, 2.31, 2.31, 2.38, 2.4]}, "next_atom_beyond_those_A": 2.81, "Voronoi_volume_A3": 12.5, "from_the_nearest_Ru_site_A": 1.19, "Bader_charge_e": -0.03}, "host_atoms_well_off_their_sites": 2, "over_the_lowest_form_eV": {"r²SCAN": 1.31}}, {"form": "E", "Ru_atom_farthest_off_a_site": {"height_A": 0.21, "neighbours_A": {"Ru": [2.2, 2.21, 2.28, 2.32, 2.37]}, "next_atom_beyond_those_A": 2.66, "Voronoi_volume_A3": 12.3, "from_the_nearest_Ru_site_A": 1.69, "Bader_charge_e": -0.0}, "host_atoms_well_off_their_sites": 1, "over_the_lowest_form_eV": {"r²SCAN": 1.53}}], "formation_energy_eV": {"r²SCAN": 4.71, "PBEsol": 5.04, "RPBE": 4.4}, "main_hops": [{"hop": 1, "between_forms": ["A", "B"], "atoms_that_move_A": [["Ru", 0.84]], "Ru_at_the_top": {"height_A": 0.69, "neighbours_A": {"Ru": [2.31, 2.32, 2.35, 2.45, 2.45, 2.65, 2.85, 2.92, 2.96, 2.98]}, "next_atom_beyond_those_A": 3.39, "Voronoi_volume_A3": 13.1, "Bader_charge_e": -0.01}, "top_over_its_two_ends_eV": {"r²SCAN": [0.1, -0.01]}, "top_over_the_lowest_form_eV": {"r²SCAN": 0.1}}, {"hop": 2, "between_forms": ["B", "A"], "atoms_that_move_A": [["Ru", 0.78]], "Ru_at_the_top": {"height_A": 1.39, "neighbours_A": {"Ru": [2.26, 2.45, 2.46, 2.47, 2.48, 2.61, 2.69, 2.73, 2.82]}, "next_atom_beyond_those_A": 3.28, "Voronoi_volume_A3": 13.1, "Bader_charge_e": 0.0}, "top": "Its higher end, as no barrier was found between the two.", "top_over_its_two_ends_eV": {"r²SCAN": [0.0, 0.11]}, "top_over_the_lowest_form_eV": {"r²SCAN": 0.11}}, {"hop": 3, "between_forms": ["B", "B"], "atoms_that_move_A": [["Ru", 1.24], ["Ru", 0.91], ["Ru", 0.91]], "Ru_at_the_top": {"height_A": 0.0, "neighbours_A": {"Ru": [2.26, 2.26, 2.33, 2.33, 2.38, 2.38]}, "next_atom_beyond_those_A": 3.16, "Voronoi_volume_A3": 12.5, "Bader_charge_e": 0.0}, "top_over_its_two_ends_eV": {"r²SCAN": [0.29, 0.29]}, "top_over_the_lowest_form_eV": {"r²SCAN": 0.4}}], "lowest_route_along_[3-1-20]": {"hops_in_a_repeat": 6, "repeat_A": {"[3-1-20]": 6.2, "[-15-40]": 3.58}, "highest_hop": 3, "migration_barrier_eV": {"r²SCAN": 0.4, "PBEsol": 0.44, "RPBE": 0.38}}, "lowest_route_along_[-15-40]": {"hops_in_a_repeat": 6, "repeat_A": {"[3-1-20]": 6.2, "[-15-40]": 3.58}, "highest_hop": 3, "migration_barrier_eV": {"r²SCAN": 0.4, "PBEsol": 0.44, "RPBE": 0.38}}}], "result": {"in the perfect crystal": {"carried_in_r²SCAN_by": "the Ru vacancy", "activation_energy_eV": {"r²SCAN": 5.27, "PBEsol": 5.57, "RPBE": 4.91}}, "along [3-1-20]": {"carried_in_r²SCAN_by": "the Ru vacancy", "activation_energy_eV": {"r²SCAN": 3.46, "PBEsol": 3.74, "RPBE": 3.25}}, "along [-15-40]": {"carried_in_r²SCAN_by": "the Ru vacancy", "activation_energy_eV": {"r²SCAN": 3.46, "PBEsol": 3.74, "RPBE": 3.25}}, "easiest_direction_less_the_perfect_crystal_eV": {"r²SCAN": -1.81, "PBEsol": -1.82, "RPBE": -1.65}, "agreement": "The methods agree on the sign. In r²SCAN, PBEsol and RPBE the activation energy is lower along the boundary. They span 0.17 eV, or 9% of the largest.", "log10_rates": {"about": "The common logarithm of (kT/h) exp(−E/kT), per second, with that activation energy as E. The prefactor is assumed, and entropies and correlation are left out, so it may be off by a few powers of ten.", "at_100_C": {"easiest direction": {"r²SCAN": -33.8, "PBEsol": -37.6, "RPBE": -31.0, "spread": 6.6}, "perfect crystal": {"r²SCAN": -58.3, "PBEsol": -62.3, "RPBE": -53.4, "spread": 8.9}}, "at_400_C": {"easiest direction": {"r²SCAN": -12.8, "PBEsol": -14.9, "RPBE": -11.2, "spread": 3.7}, "perfect crystal": {"r²SCAN": -26.3, "PBEsol": -28.6, "RPBE": -23.6, "spread": 5.0}}}}, "structures": {"of": "the Ru vacancy, at the boundary, relaxed in r²SCAN", "cell_A": [[12.3917, 0.0, 0.0], [-6.1959, 10.7316, 0.0], [0.0, 0.0, 25.8435]], "boundary_at_z_A": 12.92, "symbols": "Ru Ru Ru Ru Ru Ru Ru Ru Ru Ru Ru Ru Ru Ru Ru Ru Ru Ru Ru Ru Ru Ru Ru Ru Ru Ru Ru Ru Ru Ru Ru Ru Ru Ru Ru Ru Ru Ru Ru Ru Ru Ru Ru Ru Ru Ru Ru Ru Ru Ru Ru Ru Ru Ru Ru Ru Ru Ru Ru Ru Ru Ru Ru Ru Ru Ru Ru Ru Ru Ru Ru Ru Ru Ru Ru Ru Ru Ru Ru Ru Ru Ru Ru Ru Ru Ru Ru Ru Ru Ru Ru Ru Ru Ru Ru Ru Ru Ru Ru Ru Ru Ru Ru Ru Ru Ru Ru Ru Ru Ru Ru Ru Ru Ru Ru Ru Ru Ru Ru Ru Ru Ru Ru Ru Ru Ru Ru Ru Ru Ru Ru Ru Ru Ru Ru Ru Ru Ru Ru Ru Ru Ru Ru Ru Ru Ru Ru Ru Ru Ru Ru Ru Ru Ru Ru Ru Ru Ru Ru Ru Ru Ru Ru Ru Ru Ru Ru Ru Ru Ru Ru Ru Ru Ru Ru Ru Ru Ru Ru Ru Ru Ru Ru Ru Ru Ru Ru Ru Ru Ru Ru Ru Ru Ru Ru Ru Ru Ru Ru Ru Ru Ru Ru Ru Ru Ru Ru Ru Ru Ru Ru Ru Ru Ru Ru Ru Ru Ru Ru Ru Ru Ru Ru Ru Ru Ru Ru Ru Ru Ru Ru Ru Ru Ru Ru Ru Ru Ru Ru Ru Ru Ru Ru Ru Ru Ru Ru Ru Ru Ru Ru", "lowest_form_A": [[2.06, 3.58, 1.09], [-0.6, 4.1, 1.16], [-2.34, 2.05, 1.16], [-3.25, 4.58, 1.16], [0.36, 1.55, 1.19], [1.16, 6.06, 1.19], [4.67, 3.12, 1.19], [-4.67, 3.12, 24.66], [-0.36, 1.55, 24.66], [-1.16, 6.06, 24.66], [2.34, 2.05, 24.69], [3.25, 4.58, 24.69], [0.6, 4.1, 24.69], [-2.06, 3.58, 24.75], [8.26, 7.15, 1.09], [5.6, 7.68, 1.16], [3.85, 5.62, 1.16], [2.94, 8.16, 1.16], [6.56, 5.12, 1.19], [7.35, 9.64, 1.19], [10.87, 6.7, 1.19], [1.52, 6.7, 24.66], [5.83, 5.12, 24.66], [5.04, 9.64, 24.66], [8.54, 5.62, 24.69], [9.45, 8.16, 24.69], [6.8, 7.68, 24.69], [4.13, 7.15, 24.75], [2.06, 10.73, 1.09], [-0.6, 11.26, 1.16], [-2.34, 9.2, 1.16], [-3.25, 11.74, 1.16], [0.36, 8.7, 1.19], [1.16, 13.22, 1.19], [4.67, 10.27, 1.19], [-4.67, 10.27, 24.66], [-0.36, 8.7, 24.66], [-1.16, 13.22, 24.66], [2.34, 9.2, 24.69], [3.25, 11.74, 24.69], [0.6, 11.26, 24.69], [-2.06, 10.73, 24.75], [-4.7, 4.07, 3.26], [-1.17, 1.04, 3.26], [-0.31, 5.62, 3.27], [3.24, 2.55, 3.26], [0.6, 3.08, 3.26], [2.37, 5.11, 3.26], [-2.06, 3.58, 3.3], [2.08, 3.58, 5.38], [-2.35, 2.05, 5.38], [-0.58, 4.09, 5.38], [-3.23, 4.6, 5.4], [0.32, 1.53, 5.39], [1.19, 6.12, 5.4], [4.73, 3.07, 5.4], [-0.29, 5.62, 7.55], [-1.16, 1.03, 7.53], [-4.69, 4.08, 7.54], [2.38, 5.11, 7.55], [0.6, 3.07, 7.55], [3.26, 2.56, 7.55], [-2.04, 3.58, 7.57], [2.08, 3.58, 9.63], [-3.2, 4.61, 9.69], [-0.56, 4.12, 9.68], [-2.34, 2.05, 9.67], [4.74, 3.08, 9.67], [1.17, 6.1, 9.66], [0.34, 1.54, 9.66], [-1.12, 1.08, 11.73], [-4.65, 4.03, 11.74], [0.63, 3.04, 11.78], [2.36, 5.11, 11.75], [3.29, 2.58, 11.76], [-2.07, 3.55, 11.85], [2.05, 3.58, 13.99], [-2.38, 5.11, 14.08], [-3.28, 2.58, 14.09], [-0.63, 3.05, 14.05], [4.65, 4.03, 14.1], [0.3, 5.61, 13.98], [1.13, 1.08, 14.11], [-0.34, 1.54, 16.17], [-1.19, 6.11, 16.15], [-4.74, 3.08, 16.18], [3.21, 4.61, 16.16], [0.56, 4.1, 16.13], [2.34, 2.06, 16.17], [-2.08, 3.58, 16.22], [2.04, 3.58, 18.27], [-3.26, 2.55, 18.3], [-0.6, 3.07, 18.29], [-2.38, 5.11, 18.3], [1.16, 1.03, 18.31], [0.28, 5.62, 18.3], [4.7, 4.08, 18.31], [-1.19, 6.13, 20.44], [-0.31, 1.54, 20.45], [-4.73, 3.07, 20.45], [3.23, 4.6, 20.45], [0.58, 4.09, 20.46], [2.35, 2.05, 20.46], [-2.08, 3.58, 20.47], [2.06, 3.58, 22.54], [-3.24, 2.55, 22.59], [-0.6, 3.08, 22.58], [-2.37, 5.1, 22.59], [0.31, 5.62, 22.59], [1.16, 1.04, 22.59], [4.7, 4.07, 22.59], [1.49, 7.65, 3.26], [5.03, 4.62, 3.26], [5.89, 9.2, 3.26], [9.44, 6.13, 3.26], [6.8, 6.65, 3.26], [8.57, 8.68, 3.26], [4.14, 7.15, 3.3], [8.28, 7.15, 5.37], [3.85, 5.62, 5.38], [5.62, 7.66, 5.38], [2.96, 8.18, 5.38], [6.51, 5.11, 5.4], [7.39, 9.7, 5.39], [10.93, 6.65, 5.4], [5.91, 9.2, 7.53], [5.04, 4.61, 7.53], [1.5, 7.66, 7.53], [8.58, 8.68, 7.55], [6.81, 6.64, 7.55], [9.47, 6.14, 7.56], [4.15, 7.16, 7.56], [8.29, 7.16, 9.63], [2.99, 8.18, 9.66], [5.64, 7.65, 9.67], [3.86, 5.63, 9.66], [10.97, 6.63, 9.71], [7.39, 9.7, 9.67], [6.53, 5.11, 9.67], [5.86, 9.18, 11.74], [5.04, 4.68, 11.74], [1.55, 7.58, 11.74], [6.86, 6.61, 11.78], [8.56, 8.69, 11.77], [9.49, 6.15, 11.8], [4.15, 7.17, 11.83], [8.25, 7.16, 14.02], [3.83, 8.69, 14.08], [2.92, 6.15, 14.05], [5.58, 6.63, 14.07], [10.83, 7.6, 14.09], [6.53, 9.19, 14.12], [7.32, 4.67, 14.11], [5.86, 5.11, 16.18], [5.0, 9.7, 16.18], [1.44, 6.64, 16.11], [9.41, 8.18, 16.18], [6.76, 7.66, 16.18], [8.54, 5.63, 16.18], [4.11, 7.15, 16.21], [8.24, 7.16, 18.28], [2.92, 6.13, 18.29], [5.58, 6.64, 18.3], [3.81, 8.68, 18.3], [7.35, 4.61, 18.31], [6.48, 9.2, 18.31], [10.9, 7.66, 18.3], [5.01, 9.7, 20.45], [5.88, 5.11, 20.45], [1.46, 6.65, 20.44], [9.43, 8.18, 20.46], [6.77, 7.66, 20.46], [8.55, 5.62, 20.46], [4.12, 7.15, 20.47], [8.25, 7.15, 22.54], [2.95, 6.13, 22.58], [5.6, 6.65, 22.59], [3.82, 8.68, 22.58], [6.5, 9.2, 22.59], [7.36, 4.62, 22.59], [10.9, 7.65, 22.59], [-4.7, 11.23, 3.26], [-1.16, 8.19, 3.25], [-0.31, 12.78, 3.26], [3.24, 9.7, 3.26], [0.6, 10.23, 3.26], [2.37, 12.26, 3.26], [-2.06, 10.73, 3.3], [2.08, 10.73, 5.37], [-2.35, 9.2, 5.39], [-0.58, 11.24, 5.38], [-3.23, 11.75, 5.38], [0.31, 8.68, 5.41], [1.19, 13.28, 5.4], [4.73, 10.22, 5.39], [-0.28, 12.78, 7.53], [-1.16, 8.17, 7.55], [-4.7, 11.24, 7.53], [2.38, 12.26, 7.54], [0.61, 10.22, 7.55], [3.26, 9.71, 7.54], [-2.05, 10.73, 7.56], [2.09, 10.73, 9.63], [-3.21, 11.76, 9.66], [-0.57, 11.23, 9.66], [-2.35, 9.2, 9.68], [4.73, 10.23, 9.67], [1.2, 13.27, 9.67], [0.34, 8.68, 9.68], [-0.33, 12.76, 11.73], [-1.13, 8.26, 11.76], [-4.66, 11.22, 11.73], [0.61, 10.21, 11.77], [2.41, 12.29, 11.76], [3.26, 9.7, 11.76], [-2.02, 10.7, 11.83], [2.04, 10.73, 14.01], [-2.38, 12.26, 14.08], [-3.28, 9.73, 14.08], [-0.62, 10.21, 14.08], [4.65, 11.19, 14.1], [0.33, 12.76, 14.12], [1.12, 8.25, 14.08], [-0.34, 8.69, 16.17], [-1.2, 13.27, 16.17], [-4.73, 10.24, 16.18], [3.21, 11.76, 16.18], [0.57, 11.23, 16.18], [2.34, 9.2, 16.16], [-2.09, 10.73, 16.22], [2.05, 10.73, 18.28], [-3.26, 9.71, 18.3], [-0.61, 10.22, 18.3], [-2.38, 12.26, 18.3], [1.16, 8.17, 18.3], [0.28, 12.77, 18.31], [4.7, 11.24, 18.31], [-1.19, 13.28, 20.45], [-0.31, 8.69, 20.45], [-4.73, 10.23, 20.45], [3.23, 11.75, 20.46], [0.58, 11.24, 20.46], [2.35, 9.2, 20.46], [-2.08, 10.73, 20.48], [2.06, 10.73, 22.54], [-3.24, 9.7, 22.59], [-0.6, 10.23, 22.58], [-2.38, 12.26, 22.59], [0.31, 12.77, 22.59], [1.16, 8.19, 22.59], [4.7, 11.23, 22.59]], "top_of_the_easiest_route_A": [[2.06, 3.58, 1.09], [-0.6, 4.1, 1.16], [-2.34, 2.05, 1.16], [-3.25, 4.58, 1.16], [0.36, 1.55, 1.19], [1.16, 6.06, 1.19], [4.67, 3.12, 1.19], [-4.67, 3.12, 24.66], [-0.36, 1.55, 24.66], [-1.16, 6.06, 24.66], [2.34, 2.05, 24.69], [3.25, 4.58, 24.69], [0.6, 4.1, 24.69], [-2.06, 3.58, 24.75], [8.26, 7.15, 1.09], [5.6, 7.68, 1.16], [3.85, 5.62, 1.16], [2.94, 8.16, 1.16], [6.56, 5.12, 1.19], [7.35, 9.64, 1.19], [10.87, 6.7, 1.19], [1.52, 6.7, 24.66], [5.83, 5.12, 24.66], [5.04, 9.64, 24.66], [8.54, 5.62, 24.69], [9.45, 8.16, 24.69], [6.8, 7.68, 24.69], [4.13, 7.15, 24.75], [2.06, 10.73, 1.09], [-0.6, 11.26, 1.16], [-2.34, 9.2, 1.16], [-3.25, 11.74, 1.16], [0.36, 8.7, 1.19], [1.16, 13.22, 1.19], [4.67, 10.27, 1.19], [-4.67, 10.27, 24.66], [-0.36, 8.7, 24.66], [-1.16, 13.22, 24.66], [2.34, 9.2, 24.69], [3.25, 11.74, 24.69], [0.6, 11.26, 24.69], [-2.06, 10.73, 24.75], [-4.7, 4.07, 3.26], [-1.16, 1.04, 3.25], [-0.3, 5.62, 3.26], [3.25, 2.55, 3.26], [0.6, 3.07, 3.27], [2.38, 5.1, 3.25], [-2.05, 3.57, 3.3], [2.09, 3.57, 5.38], [-2.34, 2.03, 5.39], [-0.57, 4.08, 5.38], [-3.22, 4.59, 5.39], [0.33, 1.52, 5.39], [1.2, 6.11, 5.41], [4.74, 3.06, 5.39], [-0.26, 5.6, 7.55], [-1.14, 1.01, 7.53], [-4.67, 4.07, 7.53], [2.41, 5.09, 7.56], [0.62, 3.05, 7.55], [3.27, 2.55, 7.56], [-2.04, 3.56, 7.53], [2.06, 3.55, 9.66], [-3.18, 4.6, 9.67], [-0.55, 4.06, 9.61], [-2.31, 2.02, 9.68], [4.77, 3.07, 9.66], [1.22, 6.06, 9.72], [0.38, 1.54, 9.67], [-1.06, 1.08, 11.75], [-4.6, 4.0, 11.74], [0.26, 4.49, 12.0], [2.61, 5.11, 11.76], [3.32, 2.55, 11.76], [-2.11, 3.5, 11.82], [2.01, 3.6, 13.94], [-2.43, 5.13, 14.1], [-3.32, 2.59, 14.06], [-0.67, 3.04, 14.0], [4.61, 4.06, 14.08], [0.21, 5.73, 14.07], [1.09, 1.09, 14.08], [-0.35, 1.56, 16.18], [-1.24, 6.14, 16.18], [-4.76, 3.1, 16.17], [3.16, 4.62, 16.14], [0.54, 4.11, 16.13], [2.31, 2.08, 16.15], [-2.09, 3.58, 16.18], [2.02, 3.6, 18.27], [-3.28, 2.57, 18.3], [-0.62, 3.09, 18.29], [-2.4, 5.11, 18.3], [1.14, 1.04, 18.32], [0.26, 5.63, 18.3], [4.67, 4.1, 18.3], [-1.2, 6.14, 20.44], [-0.33, 1.54, 20.45], [-4.74, 3.08, 20.45], [3.22, 4.61, 20.45], [0.57, 4.1, 20.46], [2.34, 2.06, 20.45], [-2.09, 3.59, 20.47], [2.05, 3.58, 22.54], [-3.25, 2.56, 22.59], [-0.6, 3.08, 22.58], [-2.38, 5.11, 22.59], [0.3, 5.62, 22.58], [1.16, 1.04, 22.59], [4.7, 4.08, 22.58], [1.5, 7.64, 3.26], [5.04, 4.61, 3.26], [5.89, 9.19, 3.26], [9.45, 6.12, 3.26], [6.8, 6.65, 3.26], [8.57, 8.68, 3.26], [4.14, 7.15, 3.3], [8.29, 7.14, 5.36], [3.86, 5.61, 5.38], [5.63, 7.65, 5.38], [2.98, 8.16, 5.39], [6.52, 5.1, 5.39], [7.4, 9.7, 5.4], [10.94, 6.64, 5.4], [5.93, 9.18, 7.53], [5.06, 4.59, 7.52], [1.52, 7.63, 7.54], [8.6, 8.67, 7.55], [6.83, 6.63, 7.54], [9.49, 6.12, 7.55], [4.17, 7.15, 7.56], [8.32, 7.14, 9.63], [3.01, 8.16, 9.67], [5.67, 7.63, 9.66], [3.93, 5.62, 9.65], [11.0, 6.62, 9.72], [7.42, 9.68, 9.66], [6.58, 5.09, 9.64], [5.92, 9.17, 11.72], [5.15, 4.64, 11.73], [1.6, 7.56, 11.76], [6.9, 6.59, 11.77], [8.58, 8.69, 11.76], [9.52, 6.12, 11.78], [4.18, 7.14, 11.83], [8.22, 7.17, 14.02], [3.8, 8.71, 14.09], [2.89, 6.2, 14.05], [5.56, 6.66, 14.07], [10.8, 7.63, 14.11], [6.49, 9.21, 14.12], [7.28, 4.7, 14.09], [5.83, 5.13, 16.17], [4.97, 9.71, 16.18], [1.42, 6.68, 16.17], [9.38, 8.21, 16.19], [6.74, 7.67, 16.18], [8.5, 5.64, 16.18], [4.08, 7.17, 16.21], [8.22, 7.17, 18.29], [2.91, 6.14, 18.3], [5.56, 6.66, 18.3], [3.8, 8.7, 18.3], [7.33, 4.62, 18.31], [6.46, 9.21, 18.31], [10.87, 7.67, 18.32], [4.99, 9.71, 20.45], [5.87, 5.12, 20.45], [1.45, 6.66, 20.45], [9.41, 8.19, 20.46], [6.76, 7.67, 20.46], [8.53, 5.63, 20.46], [4.11, 7.16, 20.48], [8.25, 7.16, 22.54], [2.95, 6.13, 22.58], [5.59, 6.66, 22.58], [3.82, 8.69, 22.59], [6.5, 9.2, 22.59], [7.35, 4.62, 22.59], [10.89, 7.65, 22.59], [-4.7, 11.22, 3.26], [-1.16, 8.19, 3.26], [-0.3, 12.77, 3.26], [3.25, 9.7, 3.26], [0.6, 10.22, 3.26], [2.38, 12.25, 3.26], [-2.06, 10.73, 3.3], [2.09, 10.72, 5.37], [-2.34, 9.19, 5.39], [-0.57, 11.23, 5.38], [-3.22, 11.75, 5.4], [0.33, 8.67, 5.41], [1.2, 13.27, 5.39], [4.74, 10.22, 5.39], [-0.27, 12.76, 7.53], [-1.14, 8.15, 7.55], [-4.69, 11.23, 7.54], [2.4, 12.24, 7.54], [0.62, 10.2, 7.55], [3.28, 9.69, 7.54], [-2.03, 10.71, 7.57], [2.11, 10.7, 9.62], [-3.19, 11.74, 9.68], [-0.54, 11.21, 9.66], [-2.32, 9.18, 9.67], [4.76, 10.21, 9.66], [1.22, 13.25, 9.66], [0.36, 8.65, 9.69], [-0.32, 12.74, 11.72], [-1.11, 8.24, 11.77], [-4.6, 11.15, 11.76], [0.65, 10.18, 11.78], [2.4, 12.24, 11.76], [3.32, 9.72, 11.76], [-2.0, 10.67, 11.83], [2.02, 10.74, 14.02], [-2.42, 12.29, 14.08], [-3.31, 9.76, 14.08], [-0.63, 10.23, 14.08], [4.63, 11.23, 14.11], [0.29, 12.78, 14.11], [1.09, 8.26, 14.1], [-0.36, 8.71, 16.19], [-1.22, 13.29, 16.17], [-4.76, 10.26, 16.18], [3.19, 11.78, 16.18], [0.55, 11.25, 16.18], [2.32, 9.22, 16.17], [-2.11, 10.75, 16.22], [2.03, 10.74, 18.28], [-3.28, 9.73, 18.3], [-0.63, 10.24, 18.3], [-2.41, 12.28, 18.29], [1.14, 8.19, 18.31], [0.26, 12.79, 18.31], [4.68, 11.26, 18.31], [-1.2, 13.29, 20.44], [-0.32, 8.7, 20.45], [-4.74, 10.24, 20.45], [3.22, 11.76, 20.46], [0.57, 11.25, 20.46], [2.34, 9.21, 20.46], [-2.09, 10.74, 20.48], [2.05, 10.74, 22.54], [-3.25, 9.71, 22.59], [-0.6, 10.24, 22.59], [-2.38, 12.26, 22.58], [0.3, 12.78, 22.59], [1.16, 8.2, 22.59], [4.7, 11.23, 22.59]]}, "run_times": ["search for forms and paths on the learned potential PET-MAD, 2 runs (251 to 253 atoms): 1,081 to 2,886 s each on 16 vCPUs (AMD EPYC, Intel Xeon).", "r²SCAN relaxations of forms, paths and saddles in the DFT code, 14 runs (251 to 253 atoms): 509 to 4,394 s each on 16 vCPUs (AMD EPYC, Intel Xeon).", "search for forms and paths on the learned potential PET-MAD, 11 runs (95 to 253 atoms): 1 to 2,826 s each on 8 vCPUs (AMD EPYC, Intel Xeon).", "r²SCAN single point, with a search for lower electronic states, in the DFT code, 17 runs (251 to 253 atoms): 77 to 130 s each on one H200.", "PBEsol stresses of the perfect crystal, for its lattice, in the DFT code (2 atoms): 13 s on 16 vCPUs (AMD EPYC).", "PBEsol single point, with a search for lower electronic states, in the DFT code, 6 runs (251 to 253 atoms): 40 to 51 s each on one H200.", "RPBE stresses of the perfect crystal, for its lattice, in the DFT code (2 atoms): 13 s on 16 vCPUs (AMD EPYC).", "RPBE single point, with a search for lower electronic states, in the DFT code, 6 runs (251 to 253 atoms): 42 to 50 s each on one H200.", "r²SCAN relaxations of forms, paths and saddles in the DFT code, 7 runs (95 to 97 atoms): 87 to 1,245 s each on 8 vCPUs (AMD EPYC).", "r²SCAN single point, with a search for lower electronic states, in the DFT code, 6 runs (95 to 97 atoms): 548 to 732 s each on 8 vCPUs (AMD EPYC).", "PBEsol single point, with a search for lower electronic states, in the DFT code, 4 runs (95 to 97 atoms): 238 to 396 s each on 8 vCPUs (AMD EPYC).", "RPBE single point, with a search for lower electronic states, in the DFT code, 4 runs (95 to 97 atoms): 251 to 418 s each on 8 vCPUs (AMD EPYC)."]}